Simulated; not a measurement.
{"material": "I4/mcm BaTe₂(101) on Fm-3m NaBr(110)", "family": "junctions of semiconductors and insulators", "design": {"substrate": "NaBr", "film": "BaTe2", "fit": 1}, "method": "One abrupt interface between two stoichiometric slabs in vacuum, at 0 K, with the film strained to the substrate. Indices are on the axes of each space group's standard setting. Each crystal was relaxed beforehand in r²SCAN+rVV10 in VASP. The learned potential PET-MAD ranked its faces and endings, and with D3 chose the arrangement, and but for magnetic metals and some other magnets set the film's thinning and inner displacements and each slab's far face, which DFT holds as they are. r²SCAN+rVV10 in our DFT code (PAW, 480 eV, dipole correction) relaxed up to 6 Å on each side of the interface, and the same atoms of each slab alone, for up to three pairs of endings. The values are those of the pair with the highest work of separation less the cost of its two cuts, which is the potential's less what the bare slabs gain in DFT. Band edges are those of the unstrained bulk crystals in HSE06, plus any spin–orbit shift from r²SCAN in VASP, lined up by the atoms' potentials in each slab's middle, and followed to the interface along any field there.", "check_against_measurements": {"summary": "The valence offsets were compared with published measurements on 103 pairs, whatever face was measured, and the conduction offsets on 40, many of them derived from measured gaps. They were 0.91 and 0.93 eV off (root mean square). Half of the valence offsets were within 0.38 eV, but 19 missed by over 1 eV, and the worst by 3.9 eV. Sorted afterwards, those with a face that is said to be made neutral by a partly filled plane, or with a warning of a field, did no better than predicting no change, and those with a gap of over 6 eV were about 1.2 eV off. The work and the dipole are unchecked. About a fifth of the library was added after this comparison: most of its magnets, ordered alloys and semimetals, every crystal of over 24 atoms, and those with Pr, Nd or a noble gas.", "properties": {"valence offset": {"bar": "missed, with a mean error in a change of 0.92 eV, against a bar of 0.35 and 1.76 for predicting no change", "least_change_taken_as_resolved": "0.95 eV"}, "conduction offset": {"bar": "missed, with a mean error in a change of 0.70 eV, against a bar of 0.35 and 1.42 for predicting no change", "least_change_taken_as_resolved": "0.95 eV"}}}, "known_limit": "Our DFT code often warns that a k-mesh, which is shifted off Γ, lacks the crystal's symmetry. For 107 bulk crystals with that warning, the HSE06 gaps were within 0.1 eV of VASP's. Its effect on the slabs is untested.", "warnings": ["Nothing tests how far the two crystals would react in time, or whether this interface could be grown. Other faces, endings or oxygen contents can give very different values."], "caution": "Some of these results are doubtful; see the notes after them.", "substrate": {"formula": "NaBr", "space_group": "Fm-3m", "lattice_lengths_A": [5.89, 5.89, 5.89], "face": "(110)", "cells_in_the_ending": 1, "outer_planes_before_relaxing": "NaBr, NaBr at 2.1 Å", "on_the_relaxed_bare_face": "each element's outermost atom lies at a depth of 0.0 Å for Br and 0.2 Å for Na", "hse06_gap_eV": 5.34, "r2scan_rvv10_gap_without_spin_orbit_coupling_eV": 5.01, "spin_orbit_coupling_included": true, "bare_ionisation_energy_eV": 6.92, "bare_electron_affinity_eV": 1.58}, "film": {"formula": "BaTe2", "space_group": "I4/mcm", "lattice_lengths_A": [7.206, 7.206, 8.941], "face": "(101)", "cells_in_the_ending": 1, "outer_planes_before_relaxing": "Te, Ba at 0.6 Å, Te at 1.3 Å, Te at 2.8 Å", "on_the_relaxed_bare_face": "each element's outermost atom lies at a depth of 0.0 Å for Te and 0.6 Å for Ba", "note": "The lattice lengths are the unstrained crystal's, and the bare levels the strained film's.", "hse06_gap_eV": 1.08, "r2scan_rvv10_gap_without_spin_orbit_coupling_eV": 0.75, "spin_orbit_coupling_included": true, "bare_ionisation_energy_eV": 4.49, "bare_electron_affinity_eV": 3.41}, "fit": "3 cells of BaTe₂(101) on 5 of NaBr(110), with [010] along [1-1-2], in 122.7 Å² and 162 atoms; the film is strained by +3.0% and −4.1% in the plane and +0.8% along its normal", "values": {"valence_offset_eV": 2.33, "conduction_offset_eV": -1.93, "work_of_separation_J_per_m2": 0.55, "shortest_distance_across_A": 3.04, "interface_dipole_eV": -0.1, "alignment": "straddling (type I), with the lower conduction edge in BaTe₂ and the higher valence edge in BaTe₂"}, "standard_errors": {}, "definitions": {"valence_offset_eV": "The film's valence edge less the substrate's.", "conduction_offset_eV": "The film's conduction edge less the substrate's.", "work_of_separation_J_per_m2": "The energy to part the interface into two relaxed slabs, with the film still strained.", "shortest_distance_across_A": "The shortest distance between an atom of the substrate and one of the film.", "interface_dipole_eV": "How far joining raises the film's levels against the substrate's, from where a common vacuum level puts them."}, "search": ["the learned potential PET-MAD, with D3's dispersion, relaxed 32 placings, and has a work of separation of 0.57 J/m² for this one", "NaBr ends, before relaxing and in one cell of its face, in NaBr, NaBr at 2.1 Å", "BaTe₂ ends, before relaxing and in one cell of its face, in Te, Ba at 0.6 Å, Te at 1.3 Å, Te at 2.8 Å"], "other_endings": [], "bonding": "shortest distance across 3.04 Å (Te–Na, the film's atom first); contacts within 1.17 times their covalent radii and 0.7 Å of both atoms' shortest: Te–Na 4.9 per nm² at 3.04–3.51 Å, Ba–Br 3.3 per nm² at 3.17–3.39 Å", "structure": {"cell_A": [[4.165, 5.89, 0.0], [-12.495, 11.78, 0.0], [0.0, 0.0, 53.76]], "symbols": "Na Br Na Br Na Br Na Br Na Br Na Br Na Br Na Br Na Br Na Br Na Br Na Br Na Br Na Br Na Br Na Br Na Br Na Br Na Br Na Br Na Br Na Br Na Br Na Br Na Br Na Br Na Br Na Br Na Br Na Br Na Br Na Br Na Br Na Br Na Br Na Br Na Br Na Br Na Br Na Br Na Br Na Br Na Br Na Br Na Br Te Ba Te Te Ba Te Te Ba Te Te Ba Te Te Ba Te Te Ba Te Te Ba Te Te Ba Te Te Ba Te Te Ba Te Te Ba Te Te Ba Te Te Ba Te Te Ba Te Te Ba Te Te Ba Te Te Ba Te Te Ba Te Te Ba Te Te Ba Te Te Ba Te Te Ba Te Te Ba Te Te Ba Te", "substrate_atoms": 90, "positions_from_the_learned_potential_A": [[-8.33, 11.78, 7.04], [-8.32, 14.72, 6.81], [-6.24, 14.73, 8.85], [-6.25, 11.78, 8.98], [-8.33, 11.78, 11.06], [-8.33, 14.72, 11.01], [-6.25, 14.73, 13.11], [-6.25, 11.78, 13.11], [-8.33, 11.78, 15.19], [-8.33, 14.73, 15.19], [-6.25, 14.73, 17.28], [-6.25, 11.78, 17.28], [-8.34, 11.77, 19.36], [-8.34, 14.7, 19.39], [-6.31, 14.73, 21.48], [-6.15, 11.77, 21.5], [-8.35, 11.76, 23.24], [-8.27, 14.64, 23.69], [-4.17, 5.89, 7.04], [-4.16, 8.83, 6.81], [-2.07, 8.84, 8.85], [-2.08, 5.89, 8.98], [-4.17, 5.89, 11.06], [-4.16, 8.83, 11.01], [-2.08, 8.84, 13.11], [-2.08, 5.89, 13.11], [-4.16, 5.89, 15.19], [-4.16, 8.84, 15.19], [-2.08, 8.84, 17.28], [-2.08, 5.89, 17.28], [-4.15, 5.89, 19.33], [-4.16, 8.85, 19.34], [-2.08, 8.86, 21.36], [-2.12, 5.88, 21.49], [-4.3, 5.93, 23.53], [-3.96, 8.83, 23.53], [-4.17, 11.78, 7.04], [-8.32, 8.83, 6.81], [-6.24, 8.84, 8.85], [-2.08, 11.78, 8.98], [-4.17, 11.78, 11.06], [-8.33, 8.83, 11.01], [-6.25, 8.84, 13.11], [-2.08, 11.78, 13.11], [-4.16, 11.78, 15.19], [-8.33, 8.84, 15.19], [-6.25, 8.84, 17.28], [-6.25, 5.89, 17.28], [-4.16, 11.81, 19.32], [-8.33, 8.86, 19.39], [-6.15, 8.84, 21.48], [-6.23, 5.93, 21.35], [-3.91, 11.72, 23.54], [-8.34, 8.85, 23.4], [4.16, 5.89, 7.04], [0.01, 2.94, 6.81], [-10.4, 14.73, 8.85], [-10.41, 11.78, 8.98], [4.16, 5.89, 11.06], [0.0, 2.94, 11.01], [2.08, 2.95, 13.11], [-10.41, 11.78, 13.11], [0.0, 0.0, 15.19], [0.0, 2.95, 15.19], [2.08, 2.95, 17.28], [-10.41, 11.78, 17.28], [4.16, 5.89, 19.34], [0.0, 2.94, 19.39], [-10.38, 14.69, 21.52], [-10.53, 11.77, 21.48], [3.81, 5.83, 23.8], [-0.01, 2.92, 23.49], [-0.0, 5.89, 7.04], [0.01, 8.83, 6.81], [-2.07, 2.95, 8.85], [2.08, 5.89, 8.98], [-0.0, 5.89, 11.06], [0.0, 8.83, 11.01], [-2.08, 2.95, 13.11], [2.08, 5.89, 13.11], [0.0, 5.89, 15.19], [-0.0, 8.84, 15.19], [-2.08, 2.95, 17.28], [2.08, 5.89, 17.28], [-0.01, 5.87, 19.35], [0.01, 8.82, 19.34], [-2.11, 2.94, 21.46], [2.1, 5.86, 21.44], [0.02, 5.97, 23.39], [-0.13, 8.93, 23.42], [-9.93, 10.24, 46.95], [-10.07, 13.94, 46.25], [-6.58, 13.34, 45.95], [-6.85, 11.03, 44.14], [-3.48, 9.97, 43.56], [-10.93, 13.32, 42.85], [-8.78, 14.28, 41.35], [-6.42, 11.77, 40.69], [-9.92, 10.81, 40.11], [-5.94, 14.46, 38.47], [-9.43, 13.5, 37.89], [-7.07, 10.99, 37.23], [-4.95, 11.96, 35.69], [0.18, 3.56, 35.03], [-8.87, 14.38, 34.45], [-9.05, 12.14, 32.81], [-5.6, 11.18, 32.23], [-6.02, 14.56, 31.57], [1.7, 3.8, 30.1], [-8.56, 13.0, 29.37], [-5.23, 12.01, 28.8], [-5.33, 9.77, 27.1], [0.5, 3.11, 26.6], [-9.67, 12.14, 26.0], [-0.21, 4.35, 46.95], [-0.35, 8.05, 46.25], [-1.03, 1.56, 45.95], [2.87, 5.14, 44.14], [-10.42, 9.97, 43.56], [-1.21, 7.43, 42.85], [0.94, 8.39, 41.35], [3.3, 5.88, 40.69], [-0.2, 4.92, 40.11], [-0.38, 2.68, 38.47], [0.29, 7.61, 37.89], [2.65, 5.1, 37.23], [-11.89, 11.96, 35.69], [-2.59, 9.45, 35.03], [0.85, 8.49, 34.45], [0.67, 6.25, 32.81], [-8.38, 17.07, 32.23], [-0.47, 2.78, 31.57], [-1.16, 9.61, 30.0], [1.06, 7.1, 29.33], [-12.13, 12.17, 29.03], [-7.54, 16.35, 26.89], [-1.89, 8.82, 26.21], [1.37, 6.41, 26.05], [-2.99, 10.24, 46.95], [-7.29, 8.05, 46.25], [-3.81, 7.45, 45.95], [-4.07, 5.14, 44.14], [-0.7, 4.08, 43.56], [-3.99, 13.32, 42.85], [-6.0, 8.39, 41.35], [-3.64, 5.88, 40.69], [-2.98, 10.81, 40.11], [-3.16, 8.57, 38.47], [-6.65, 7.61, 37.89], [-4.29, 5.1, 37.23], [-2.17, 6.07, 35.69], [-9.53, 9.45, 35.03], [-6.09, 8.49, 34.45], [-6.28, 6.25, 32.81], [-2.83, 5.29, 32.23], [-3.24, 8.67, 31.57], [-8.06, 9.64, 30.05], [-5.73, 7.06, 29.29], [-2.36, 6.16, 28.74], [-2.73, 3.87, 27.15], [-8.54, 8.69, 26.55], [-6.13, 6.36, 25.98]], "relaxed_positions_A": [[-8.33, 11.78, 7.04], [-8.32, 14.72, 6.81], [-6.24, 14.73, 8.85], [-6.25, 11.78, 8.98], [-8.33, 11.78, 11.06], [-8.33, 14.72, 11.01], [-6.25, 14.73, 13.11], [-6.25, 11.78, 13.11], [-8.33, 11.78, 15.19], [-8.33, 14.73, 15.19], [-6.25, 14.73, 17.28], [-6.25, 11.78, 17.28], [-8.34, 11.77, 19.38], [-8.34, 14.7, 19.38], [-6.3, 14.74, 21.47], [-6.16, 11.77, 21.49], [-8.36, 11.76, 23.24], [-8.25, 14.67, 23.65], [-4.17, 5.89, 7.04], [-4.16, 8.83, 6.81], [-2.07, 8.84, 8.85], [-2.08, 5.89, 8.98], [-4.17, 5.89, 11.06], [-4.16, 8.83, 11.01], [-2.08, 8.84, 13.11], [-2.08, 5.89, 13.11], [-4.16, 5.89, 15.19], [-4.16, 8.84, 15.19], [-2.08, 8.84, 17.28], [-2.08, 5.89, 17.28], [-4.15, 5.89, 19.34], [-4.16, 8.85, 19.33], [-2.08, 8.85, 21.37], [-2.11, 5.88, 21.48], [-4.3, 5.92, 23.52], [-3.97, 8.83, 23.53], [-4.17, 11.78, 7.04], [-8.32, 8.83, 6.81], [-6.24, 8.84, 8.85], [-2.08, 11.78, 8.98], [-4.17, 11.78, 11.06], [-8.33, 8.83, 11.01], [-6.25, 8.84, 13.11], [-2.08, 11.78, 13.11], [-4.16, 11.78, 15.19], [-8.33, 8.84, 15.19], [-6.25, 8.84, 17.28], [-6.25, 5.89, 17.28], [-4.16, 11.81, 19.33], [-8.33, 8.86, 19.38], [-6.15, 8.83, 21.49], [-6.23, 5.93, 21.35], [-3.93, 11.72, 23.53], [-8.34, 8.85, 23.4], [4.16, 5.89, 7.04], [0.01, 2.94, 6.81], [-10.4, 14.73, 8.85], [-10.41, 11.78, 8.98], [4.16, 5.89, 11.06], [0.0, 2.94, 11.01], [2.08, 2.95, 13.11], [-10.41, 11.78, 13.11], [0.0, 0.0, 15.19], [0.0, 2.95, 15.19], [2.08, 2.95, 17.28], [-10.41, 11.78, 17.28], [4.16, 5.89, 19.35], [0.0, 2.95, 19.38], [-10.38, 14.7, 21.53], [-10.51, 11.78, 21.46], [3.84, 5.83, 23.78], [-0.01, 2.92, 23.5], [-0.0, 5.89, 7.04], [0.01, 8.83, 6.81], [-2.07, 2.95, 8.85], [2.08, 5.89, 8.98], [-0.0, 5.89, 11.06], [0.0, 8.83, 11.01], [-2.08, 2.95, 13.11], [2.08, 5.89, 13.11], [0.0, 5.89, 15.19], [0.0, 8.84, 15.19], [-2.08, 2.95, 17.28], [2.08, 5.89, 17.28], [-0.01, 5.87, 19.36], [0.01, 8.82, 19.33], [-2.11, 2.94, 21.48], [2.09, 5.87, 21.43], [0.02, 5.95, 23.38], [-0.11, 8.92, 23.43], [-9.94, 10.22, 46.95], [-10.08, 13.92, 46.26], [-6.59, 13.32, 45.96], [-6.85, 11.01, 44.15], [-3.48, 9.95, 43.57], [-10.93, 13.3, 42.86], [-8.78, 14.26, 41.36], [-6.43, 11.74, 40.7], [-9.92, 10.79, 40.12], [-5.94, 14.44, 38.47], [-9.44, 13.48, 37.9], [-7.07, 10.97, 37.23], [-4.96, 11.94, 35.7], [0.18, 3.53, 35.04], [-8.87, 14.36, 34.46], [-9.06, 12.12, 32.82], [-5.61, 11.16, 32.24], [-6.02, 14.54, 31.58], [1.69, 3.8, 30.11], [-8.56, 12.99, 29.39], [-5.22, 12.02, 28.82], [-5.32, 9.81, 27.12], [0.48, 3.07, 26.63], [-9.63, 12.13, 26.02], [-0.22, 4.33, 46.95], [-0.36, 8.03, 46.26], [-1.04, 1.54, 45.96], [2.87, 5.12, 44.15], [-10.42, 9.95, 43.57], [-1.22, 7.41, 42.86], [0.93, 8.37, 41.36], [3.29, 5.85, 40.7], [-0.2, 4.9, 40.12], [-0.39, 2.65, 38.47], [0.28, 7.59, 37.9], [2.64, 5.08, 37.23], [-11.9, 11.94, 35.7], [-2.6, 9.42, 35.04], [0.85, 8.47, 34.46], [0.66, 6.23, 32.82], [-8.38, 17.05, 32.24], [-0.47, 2.76, 31.58], [-1.19, 9.6, 29.98], [1.08, 7.1, 29.37], [-12.14, 12.14, 29.05], [-7.55, 16.39, 26.87], [-1.91, 8.82, 26.23], [1.35, 6.37, 26.09], [-2.99, 10.22, 46.95], [-7.3, 8.03, 46.26], [-3.81, 7.43, 45.96], [-4.08, 5.12, 44.15], [-0.71, 4.06, 43.57], [-3.99, 13.3, 42.86], [-6.01, 8.37, 41.36], [-3.65, 5.85, 40.7], [-2.98, 10.79, 40.12], [-3.17, 8.54, 38.47], [-6.66, 7.59, 37.9], [-4.3, 5.08, 37.23], [-2.18, 6.05, 35.7], [-9.54, 9.42, 35.04], [-6.09, 8.47, 34.46], [-6.28, 6.23, 32.82], [-2.83, 5.27, 32.24], [-3.25, 8.65, 31.58], [-8.07, 9.64, 30.05], [-5.74, 7.08, 29.3], [-2.36, 6.19, 28.75], [-2.74, 3.88, 27.21], [-8.55, 8.71, 26.57], [-6.15, 6.33, 25.99]], "largest_force_eV_per_A": 0.032}, "notes_on_the_results": {"warnings": ["Alone, the slab of BaTe₂ carries a field, by which its bare levels were moved 0.13 eV.", "Alone, the slab of BaTe₂ has states deep in its gap, as a face that isn't fully reconstructed does. Its bare levels, the dipole and the work may therefore be far from a real surface's, and so may the line-up where the crystals hardly bond.", "The joined cell has next to no gap in r²SCAN, so the offsets depend on how the states there are filled.", "Alone, the slab of BaTe₂ has rearranged, moving an atom of Te by 1.6 Å. Its bare levels are that slab's, and the work is measured against it."]}, "run_times": ["structure search with the learned potential PET-MAD and D3 (162 atoms): 180 s on 16 vCPUs (AMD EPYC).", "r²SCAN+rVV10 potentials and edges of a bulk crystal in our DFT code, 2 runs (2 to 6 atoms): 4 to 13 s each on 16 vCPUs (AMD EPYC, Intel Xeon).", "HSE06 band edges of a bulk crystal in our DFT code, 2 runs (2 to 6 atoms): 5 to 25 s each on 16 vCPUs (AMD EPYC).", "r²SCAN+rVV10 relaxation of a slab in our DFT code, 3 runs (72 to 162 atoms): 101 to 327 s each on 16 vCPUs (AMD EPYC, Intel Xeon).", "r²SCAN+rVV10 single point of a slab in our DFT code, 3 runs (72 to 162 atoms): 124 to 295 s each on 16 vCPUs (AMD EPYC, Intel Xeon)."]}